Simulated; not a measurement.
{"material": "amorphous La₅₈Si₄₂ oxide", "family": "silicate, aluminate and oxynitride glasses", "design": {"Al": 0, "Mg": 0, "Sr": 0, "La": 58, "Y": 0, "Sc": 0, "Ta": 0, "Ti": 0, "nitrogen": 0}, "nominal_atomic_percent": {"La": 21.4, "Si": 15.5, "O": 63.1}, "method": "One small cell of this glass, which a learned potential quenched from the melt. r²SCAN in the DFT code relaxed the atoms without spin, in a cell whose volume the potential had set, and HSE06 was run on the result. A gap lies between a cell's highest filled and lowest empty levels at Γ, so tail and defect states count. The formation energy is from the elements' crystals and O₂ and N₂ molecules, with no correction. The quench is many orders of magnitude faster than any real melt's, and the glass has no hydrogen or pores, so a deposited film may be denser or lighter. This composition may crystallise or unmix when it is really melted.", "check_against_measurements": "None of these values has been checked against measurements.", "atoms_in_the_cell": {"La": 18, "O": 53, "Si": 13}, "shows_crystalline_order": false, "formation_energy_ev_per_atom": -3.426, "r2scan_gap_ev": 4.644, "hse06_gap_ev": 5.797, "relaxation": {"converged": true, "steps": 7, "energy_change_ev": -0.133, "largest_force_left_ev_per_angstrom": 0.038}, "structure_from_the_learned_potential": {"cubic_cell_side_angstrom": 10.781, "positions_angstrom": {"La": [[6.792, 2.364, 8.759], [1.325, 6.006, 7.874], [3.598, 4.398, 10.481], [5.186, 5.065, 6.462], [9.986, 3.332, 10.635], [7.46, 4.73, 2.274], [6.804, 8.882, 2.975], [4.078, 8.882, 5.916], [10.095, 7.486, 3.285], [5.724, 9.758, 10.029], [2.086, 0.369, 8.852], [4.386, 2.37, 3.854], [2.932, 8.992, 1.986], [10.365, 9.195, 6.805], [10.269, 9.34, 10.745], [10.09, 2.198, 6.814], [9.54, 0.741, 3.248], [1.011, 4.104, 3.349]], "O": [[3.97, 2.046, 8.758], [7.516, 3.325, 6.747], [6.516, 1.059, 0.009], [10.448, 4.503, 6.772], [5.789, 2.72, 1.983], [0.859, 1.522, 4.648], [7.852, 6.889, 2.48], [3.024, 10.611, 4.039], [9.753, 5.25, 4.299], [7.853, 8.348, 7.435], [6.497, 0.304, 7.639], [1.809, 8.35, 8.194], [5.634, 5.444, 0.535], [5.758, 4.593, 8.855], [5.121, 9.206, 1.415], [3.871, 7.585, 3.752], [4.087, 2.86, 6.2], [0.824, 7.545, 0.983], [8.799, 2.662, 4.522], [8.351, 2.403, 1.49], [3.16, 6.582, 6.009], [5.969, 7.209, 5.838], [7.881, 4.482, 10.477], [10.585, 6.973, 6.136], [8.161, 5.985, 6.343], [10.382, 5.265, 1.641], [9.098, 2.326, 8.854], [2.165, 5.183, 1.376], [7.109, 0.439, 2.594], [1.393, 0.005, 1.245], [4.432, 8.641, 8.261], [9.292, 9.463, 2.079], [1.891, 10.419, 6.391], [6.49, 1.508, 5.226], [3.087, 9.315, 10.303], [3.132, 4.435, 8.011], [3.183, 6.632, 9.643], [6.366, 3.973, 4.452], [6.163, 9.794, 5.295], [1.59, 2.176, 10.507], [1.669, 2.302, 7.475], [8.636, 0.157, 5.971], [7.973, 9.122, 9.983], [0.685, 5.271, 10.042], [0.418, 9.75, 4.365], [8.402, 8.213, 4.904], [10.706, 10.548, 8.733], [0.172, 2.269, 1.91], [3.457, 4.77, 4.139], [9.799, 7.601, 8.993], [7.096, 6.784, 9.373], [2.745, 2.339, 2.143], [1.49, 6.461, 3.81]], "Si": [[8.222, 7.867, 8.973], [7.362, 2.916, 5.205], [6.99, 0.165, 6.096], [6.608, 5.375, 10.024], [0.843, 5.915, 0.761], [9.695, 5.617, 5.866], [1.59, 0.055, 4.825], [1.565, 1.633, 1.275], [7.537, 7.492, 6.053], [3.191, 2.862, 7.555], [6.902, 1.624, 1.5], [3.127, 8.149, 9.144], [3.005, 6.331, 4.372]]}}, "structure_relaxed_by_dft": {"cubic_cell_side_angstrom": 10.781, "positions_angstrom": {"La": [[6.84, 2.346, 8.774], [1.303, 6.021, 7.895], [3.596, 4.397, 10.489], [5.126, 5.091, 6.506], [10.014, 3.342, 10.628], [7.563, 4.703, 2.338], [6.809, 8.83, 2.946], [4.089, 8.929, 5.881], [10.118, 7.504, 3.299], [5.681, 9.779, 10.023], [2.055, 0.386, 8.912], [4.406, 2.384, 3.869], [2.926, 9.001, 1.962], [10.353, 9.222, 6.804], [10.24, 9.316, 10.734], [10.08, 2.179, 6.815], [9.545, 0.735, 3.219], [1.018, 4.101, 3.38]], "O": [[3.965, 2.022, 8.757], [7.666, 3.212, 6.744], [6.385, 1.091, 0.029], [10.477, 4.504, 6.746], [5.893, 2.715, 2.085], [0.85, 1.506, 4.674], [7.881, 6.858, 2.458], [3.004, 10.6, 4.037], [9.71, 5.279, 4.303], [7.842, 8.357, 7.438], [6.479, 0.325, 7.584], [1.744, 8.346, 8.252], [5.639, 5.411, 0.543], [5.773, 4.562, 8.862], [5.098, 9.216, 1.401], [3.872, 7.597, 3.738], [4.06, 2.856, 6.209], [0.819, 7.551, 1.011], [8.758, 2.703, 4.394], [8.387, 2.296, 1.39], [3.162, 6.595, 6.007], [5.973, 7.202, 5.855], [7.904, 4.485, 10.474], [10.605, 6.983, 6.135], [8.175, 5.975, 6.388], [10.395, 5.271, 1.686], [9.151, 2.267, 8.88], [2.177, 5.204, 1.391], [7.128, 0.371, 2.548], [1.394, 0.054, 1.149], [4.375, 8.715, 8.228], [9.306, 9.433, 2.071], [1.878, 10.384, 6.386], [6.48, 1.539, 5.166], [3.097, 9.288, 10.315], [3.107, 4.415, 8.029], [3.22, 6.635, 9.588], [6.369, 4.046, 4.557], [6.156, 9.827, 5.228], [1.645, 2.284, 10.536], [1.663, 2.27, 7.484], [8.629, 0.188, 5.923], [7.923, 9.107, 9.993], [0.673, 5.315, 10.066], [0.41, 9.74, 4.336], [8.393, 8.189, 4.911], [10.681, 10.578, 8.691], [0.202, 2.3, 1.916], [3.458, 4.774, 4.146], [9.758, 7.588, 9.015], [7.049, 6.777, 9.378], [2.764, 2.309, 2.185], [1.492, 6.453, 3.835]], "Si": [[8.179, 7.862, 8.976], [7.377, 2.929, 5.192], [6.978, 0.189, 6.045], [6.613, 5.348, 10.037], [0.842, 5.923, 0.791], [9.703, 5.633, 5.875], [1.573, 0.039, 4.827], [1.585, 1.674, 1.27], [7.542, 7.469, 6.069], [3.181, 2.842, 7.573], [6.915, 1.586, 1.498], [3.11, 8.163, 9.123], [3.013, 6.34, 4.367]]}}, "run_times": ["a learned potential's quench at 7 K/ps in LAMMPS, 4 melts to a run, 4 runs (401 atoms): 3,393 to 3,987 s each on 4 vCPUs (AMD EPYC).", "a learned potential's quench of 6 small cells in LAMMPS (84 atoms): 252 s on 4 vCPUs (AMD EPYC).", "r²SCAN relaxation, 6 runs (84 atoms): 30 to 91 s each on 16 vCPUs (AMD EPYC).", "r²SCAN single point, 6 runs (84 atoms): 10 to 13 s each on 16 vCPUs (AMD EPYC).", "HSE06 single point, 6 runs (84 atoms): 21 to 32 s each on 16 vCPUs (AMD EPYC)."]}